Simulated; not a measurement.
{"formula": "Ag2BrF2", "space_group": "Immm", "property": "Bader charges", "method": {"name": "r²SCAN, with Bader's analysis of the density", "program": "our DFT code", "known_error": "In our tests on over 100 crystals, our DFT code's and VASP's mean charges of an element differed by 0.01 e in the median, and by about 0.3 e at most, in perchlorates, where our DFT code's match a calculation with all the electrons."}, "notes": ["A Bader charge is not an oxidation state: in a salt it's usually smaller, and in an alloy it also counts how the atoms share the space.", "Our own script averages the atoms' charges, and gives any maximum of the density on a bond between two like atoms of a non-metal or metalloid to those atoms.", "Electrons between the atoms, as in an electride, count as an atom's unless the density has a maximum there."], "caution": "The crystal's structure or ground state is in some doubt; see the notes after the results.", "structure": {"cell": {"a": 3.627, "b": 4.589, "c": 12.018}, "sites": [["Ag", "4i", 0, 0, 0.1599], ["Br", "2b", 0, 0.5, 0.5], ["F", "4j", 0.5, 0, 0.2735]], "relaxed_in": "r²SCAN", "starting_structure": "a guess, made by putting other elements into another crystal's structure, and relaxing or resizing it with learned potentials"}, "values": {"mean_charges_e": {"Ag": 0.87, "Br": -0.29, "F": -0.72}, "mean_basin_volumes_Å3": {"Ag": 18.1, "Br": 32.7, "F": 14.4}}, "ground_state": {"method": "r²SCAN", "program": "our DFT code", "energy_above_hull_meV_per_atom": 4, "magnetic_order": "none"}, "notes_on_the_results": {"notes": ["The basins leave out 2% of the cell, where the density is under 0.001 electrons per bohr³.", "The remaining notes are on the crystal's structure and ground state.", "Learned potentials relaxed some other structures of this formula and put them higher, and DFT didn't calculate them, so one may still be lower.", "By the formula's charges, there are holes on its Ag or its anions, which r²SCAN may spread too far. So the real crystal may have moments or a gap, as most other salts with such holes do in our calculations."]}, "run_times": {"this_property": ["Our DFT code, r²SCAN single point with Bader charges (5 atoms, 972 k-points): 10 s on 4 vCPUs (AMD EPYC)."]}}